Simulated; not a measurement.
{"series": "Wet etching by peracetic acid with HF, as an oxidant, with 3 further water molecules: Ge–GeH₃, with OH or GeH₃ on the centre", "what_changes": "the number of GeH₃ groups on the centre", "about": "These values are gathered from the members' own records, and the series may have further members that aren't given here. A pair of members is compared in the methods that have both. The methods disagree on it if two put it in opposite orders, each by more than any stated margin, and it's otherwise too close to tell if one is within that margin. Signs are counted likewise. A percentage is null where the mean size is within the margin. Agreement between methods doesn't show that they're right.", "quantities": [{"quantity": "the free-energy barrier at 25 °C, in kJ/mol, as the largest rise from the separate reactants, their complex or an intermediate", "methods_and_checks": ["Each cluster is a free molecule, whose name gives the bond that breaks after a dash, or as atoms 1 and 2 of its SMILES, and one step's rate isn't a film's etch rate. The functionals' values are def2-TZVPD single points by PySCF 2.15.1, in SMD water unless another continuum is named, on B3LYP-D4's structures, which a learned potential proposed, and with B3LYP-D4's vibrations. Any CCSD(T) is Psi4 1.11's DLPNO, with MP2's correction to the basis limit and ωB97M-V's solvation. The separate reactants are the cluster alone, and the etchant with its waters, each at 1 mol/L but for water, which is pure. Every method's barrier is along the path whose top is the lowest found by ωB97M-V, though it may start from a minimum beside that path, and every method's highest free energy is on that same path, which needn't be the lowest by the other methods. These calculations missed their check against measurements. ωB97M-V's barriers are 13 kJ/mol (17%) off on average for molecules in water, and order 49 of 53 clearly different pairs rightly, but its differences are about as far off as the measured ones are large. Against films' etch rates it's 27 kJ/mol (30%) off for Si, Ge and their compounds, and 44 (54%) too low for metals' oxides. It orders only 24 of 35 clear pairs of films rightly, and wrongly makes nitride faster than silica in dilute HF, and Ge slower than Si in H₂O₂.", "In our oxidations by peroxides, ωB97M-V is on average 14 kJ/mol (about 12% of the barrier) above CCSD(T) at 100 highest saddles whose O–O is over 1.7 Å, by up to 49, but on average level with it at 292 shorter ones. So a barrier with a long O–O is probably too high, and its choice between two mechanisms with unlike O–O lengths is unreliable.", "The products' complex is the lowest oxidised form that was found, which may lie further steps beyond the last saddle.", "The etchant's parts start together, and the cost of bringing them together from a dilute bath is left out."], "members": [{"member": "Ge(OH)₃–GeH₃", "note": "Oxidation in several steps. Its zero leaves out the coming together of C₂H₄O₃ and HF from a dilute bath, whose free energy is +7 kJ/mol by ωB97M-V at 1 mol/L, from three waters round each.", "ωB97M-V": 95.6, "PBE0-D3(BJ)": 87.0, "LC-ωPBE-D3(BJ)": 123.3, "ωB97M-V in C-PCM": 92.5}, {"member": "Ge(GeH₃)(OH)₂–GeH₃", "note": "Oxidation in several steps. Its zero leaves out the coming together of C₂H₄O₃ and HF from a dilute bath, whose free energy is +7 kJ/mol by ωB97M-V at 1 mol/L, from three waters round each. Its record lists a doubt.", "ωB97M-V": 95.2, "PBE0-D3(BJ)": 74.0, "r²SCAN-D4": 54.6, "LC-ωPBE-D3(BJ)": 117.5, "ωB97M-V in C-PCM": 93.8}, {"member": "Ge(GeH₃)₂(OH)–GeH₃", "note": "Oxidation in several steps. Its zero leaves out the coming together of C₂H₄O₃ and HF from a dilute bath, whose free energy is +7 kJ/mol by ωB97M-V at 1 mol/L, from three waters round each.", "ωB97M-V": 100.9, "PBE0-D3(BJ)": 90.2, "r²SCAN-D4": 62.8, "LC-ωPBE-D3(BJ)": 123.0, "ωB97M-V in C-PCM": 117.1}, {"member": "Ge(GeH₃)₃–GeH₃", "note": "Oxidation in one step. Its zero leaves out the coming together of C₂H₄O₃ and HF from a dilute bath, whose free energy is +7 kJ/mol by ωB97M-V at 1 mol/L, from three waters round each. Its record lists a doubt.", "ωB97M-V": 151.5, "PBE0-D3(BJ)": 130.7, "r²SCAN-D4": 98.8, "LC-ωPBE-D3(BJ)": 177.0, "ωB97M-V in C-PCM": 162.5}]}, {"quantity": "the path's highest free energy above the separate reactants at 25 °C, in kJ/mol", "methods_and_checks": ["Each cluster is a free molecule, whose name gives the bond that breaks after a dash, or as atoms 1 and 2 of its SMILES, and one step's rate isn't a film's etch rate. The functionals' values are def2-TZVPD single points by PySCF 2.15.1, in SMD water unless another continuum is named, on B3LYP-D4's structures, which a learned potential proposed, and with B3LYP-D4's vibrations. Any CCSD(T) is Psi4 1.11's DLPNO, with MP2's correction to the basis limit and ωB97M-V's solvation. The separate reactants are the cluster alone, and the etchant with its waters, each at 1 mol/L but for water, which is pure. Every method's barrier is along the path whose top is the lowest found by ωB97M-V, though it may start from a minimum beside that path, and every method's highest free energy is on that same path, which needn't be the lowest by the other methods. These calculations missed their check against measurements. ωB97M-V's barriers are 13 kJ/mol (17%) off on average for molecules in water, and order 49 of 53 clearly different pairs rightly, but its differences are about as far off as the measured ones are large. Against films' etch rates it's 27 kJ/mol (30%) off for Si, Ge and their compounds, and 44 (54%) too low for metals' oxides. It orders only 24 of 35 clear pairs of films rightly, and wrongly makes nitride faster than silica in dilute HF, and Ge slower than Si in H₂O₂.", "In our oxidations by peroxides, ωB97M-V is on average 14 kJ/mol (about 12% of the barrier) above CCSD(T) at 100 highest saddles whose O–O is over 1.7 Å, by up to 49, but on average level with it at 292 shorter ones. So a barrier with a long O–O is probably too high, and its choice between two mechanisms with unlike O–O lengths is unreliable.", "The products' complex is the lowest oxidised form that was found, which may lie further steps beyond the last saddle.", "The etchant's parts start together, and the cost of bringing them together from a dilute bath is left out."], "members": [{"member": "Ge(OH)₃–GeH₃", "ωB97M-V": 95.6, "PBE0-D3(BJ)": 87.0, "LC-ωPBE-D3(BJ)": 123.3, "ωB97M-V in C-PCM": 92.5}, {"member": "Ge(GeH₃)(OH)₂–GeH₃", "ωB97M-V": 95.2, "PBE0-D3(BJ)": 74.0, "r²SCAN-D4": 54.6, "LC-ωPBE-D3(BJ)": 117.5, "ωB97M-V in C-PCM": 93.8}, {"member": "Ge(GeH₃)₂(OH)–GeH₃", "ωB97M-V": 100.9, "PBE0-D3(BJ)": 90.2, "r²SCAN-D4": 62.8, "LC-ωPBE-D3(BJ)": 123.0, "ωB97M-V in C-PCM": 117.1}, {"member": "Ge(GeH₃)₃–GeH₃", "ωB97M-V": 151.5, "PBE0-D3(BJ)": 130.7, "r²SCAN-D4": 98.8, "LC-ωPBE-D3(BJ)": 177.0, "ωB97M-V in C-PCM": 162.5}]}]}